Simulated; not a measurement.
{"reaction": "TaH2Br3 + H2 → TaH3Br2 + HBr", "what": "Hydrogenolysis in the gas: one H of H2 takes the place of Br on Ta, and that leaves with the other.", "about": "One reaction of two uncharged molecules in the gas. The first is a precursor for atomic layer or chemical vapour deposition, a fragment of one or the product of its earlier exchanges, and the other a co-reactant, etchant, by-product or radical that it may meet. Such reactions run where doses overlap, and are only analogues of those on a surface. The reaction was listed by rule, so the same pair may react faster in another way, and its molecules may never have been made. Each is taken as a monomer, though some, such as BH3 and many of Al's, dimerise. Formulas show which atoms are joined, and no multiple bonds.", "method": {"program": "PySCF 2.15.1, in Gaussian basis sets with density fitting. Elements beyond Kr have scalar-relativistic core potentials, and lighter ones no relativity.", "search": "The learned potential OrbMol-v2 searched each molecule's shapes, conformers and spins. It sought the path from random guesses with the bonds half made, and by drawing the free molecules together, and followed each saddle down on both sides. Isomers of one complex are taken to interconvert freely.", "structures": "The lowest few forms of each molecule and the lowest path's saddles were relaxed in ωB97X-D3(BJ), in def2-TZVP with def2-SVP on C and H. So were that path's intermediates, and the reactants' complex and the deepest one where the potential binds them by over 34 kJ/mol, in one whole spin. That functional also gave the harmonic vibrations (by finite differences), the dipoles, the Mayer bond orders and the Hirshfeld charges, whose free atoms are spherical, spin-restricted Hartree–Fock ones.", "energies": "Single points on those structures in def2-TZVPD, with no counterpoise correction. ωB97M-V is the main method, and each molecule has the spin that is lowest in it. Open shells are unrestricted, and so is a singlet saddle, pair's complex or molecule with a partly filled d shell, where ωB97X-D3(BJ) finds that lower. Those states were tested for stability only in that functional, from which the others start. The d⁰ molecules of Cr, Ru and Os were tested too, unless a doubt says otherwise, but are taken as open shells only where all four functionals prefer that by 8 kJ/mol or more, since exact exchange favours it. Other singlet molecules are restricted and untested. r²SCAN has no exact exchange, and usually puts barriers too low. Spin–orbit coupling is left out, but for the levels of free O, OH and halogen atoms, which are from separate first-order PBE0 runs in our DFT code.", "CCSD(T)": "On restricted Hartree–Fock orbitals with a frozen core, in def2-TZVPP, plus MP2's change on going to def2-QZVPP. It isn't extrapolated to a complete basis. Transition metals' outer s and p shells, and the d shells of Ga to Br and In to I, are correlated in these valence bases with no counterpoise correction, which overbinds their saddles and complexes (by up to 26 kJ/mol, or 39%, in a few tests in MP2).", "thermal_terms": "Ideal gases at 1 bar, of rigid rotors with unscaled harmonic vibrations, each in one conformer. The entropy of modes under about 100 cm⁻¹ is damped by Grimme's formula. All the methods share these terms.", "rates": "Transition-state theory from the free reactants over each saddle, with Eckart's tunnelling. That is in series with their meeting, as hard spheres 5 Å across, and with the products' parting, by detailed balance with such a meeting (or for a single product, with its falling apart at kT/h). They're forward rates, in the limit of high pressure, with any complex in a steady state. An error of 10 kJ/mol changes one eightfold at 300 °C. The shared entropies' error can be tenfold too, and isn't in the spread."}, "known_errors": ["Against measurements on small molecules, ωB97M-V missed three of our five marks. Its reaction enthalpies are off by 7 kJ/mol on average (8%) in 27 cases with no transition metal, which passed, and by 20 (24%) in 14 with one, which missed. Its 16 rates of abstraction are off threefold on average, which passed. Its 12 other rates are off twentyfold, and their changes between like cases by 106%, which missed. The worst are its only two of transition metals: Ti(NMe2)4 with NH3 is ten million times too slow, for no known reason, and Fe(CO)4 with H2, which changes spin, 20,000 times too fast. Its 20 activation energies are off by 7 kJ/mol (42%), which missed. In that order CCSD(T), which lacks that Ti case, is off by 6%, 16%, elevenfold, eightfold and 21%. Four more cases have no calculated rate. Nearly all the rates are of silanes and germanes, and none is of Mo, W, Ru, Rh or Ir, nor of an exchange between centres, a silylation, an addition to an oxo or a transfer of O.", "In 47 random cases with a rate, most of them small, a separate search from other random starts gave one over ten times higher in 1 (2%), by 300,000 times, and over ten times lower in 2.", "DFT refines only the potential's lowest saddle for a stage, unless that fails. "], "molecules": {"TaH2Br3": {"spin": "singlet", "reacting_bonds": ["Ta–Br 2.41 Å, order 1.18"], "charges_e": ["Ta +0.48"], "dipole_D": 0.52, "symmetry_number": 2}, "H2": {"spin": "singlet", "reacting_bonds": ["H–H 0.76 Å, order 1.00"], "dipole_D": 0.0, "symmetry_number": 2}, "TaH3Br2": {"spin": "singlet", "reacting_bonds": ["Ta–H 1.74 Å, order 0.97"], "charges_e": ["Ta +0.46"], "dipole_D": 1.37, "symmetry_number": 2}, "HBr": {"spin": "singlet", "reacting_bonds": ["H–Br 1.42 Å, order 0.99"], "dipole_D": 0.95, "symmetry_number": 1}}, "reaction_enthalpy_at_298_K_kJ_mol": {"ωB97M-V": 134.2, "PW6B95-D3(BJ)": 150.5, "PBE0-D3(BJ)": 144.2, "r²SCAN-D4": 155.9, "CCSD(T)": 141.2, "range": "21.7 kJ/mol, 15% of their mean size", "signs": "agree"}, "of_which_zero_point_kJ_mol": 2.6, "reaction_entropy_at_298_K_J_mol_K": 38.0, "ωB97M-V_reaction_free_energy_at_1_bar_kJ_mol": {"100 °C": 119.6, "200 °C": 115.4, "300 °C": 111.2, "400 °C": 107.1}, "paths": [{"whole_spin": "singlet", "tries": 192, "path": "The lowest found. A lower one may exist.", "stages": [{"saddle_between": "the reactants' complex and the products' complex, by descents in DFT", "imaginary_mode_cm-1": "487i", "enthalpy_over_the_free_reactants_at_298_K_kJ_mol": {"ωB97M-V": 128.7, "PW6B95-D3(BJ)": 138.8, "PBE0-D3(BJ)": 131.8, "r²SCAN-D4": 143.1, "CCSD(T)": 130.9, "range": "14.4 kJ/mol, 11% of their mean size", "signs": "agree"}, "of_which_zero_point_kJ_mol": 6.9, "entropy_at_298_K_J_mol_K": -103.5, "parting": ["Ta–Br 2.89 Å, order 0.36", "H–H 1.63 Å, order 0.04"], "forming": ["Ta–H 1.77 Å, order 0.88", "H–Br 1.45 Å, order 0.86"], "charge_on_the_first_reactants_atoms_e": 0.0, "structure_Å": "Ta 0.00 0.00 0.00; Br -0.77 2.69 0.73; Br -2.36 -0.06 -0.67; Br 1.06 -2.09 -0.44; H 0.84 1.03 -1.13; H 0.06 0.03 1.74; H 1.35 0.92 0.69; H 0.62 2.34 0.99"}]}], "rates": {"°C": [100, 200, 300, 400], "log10_rate_constant_cm3_per_molecule_and_s": {"ωB97M-V": [-29.9, -25.9, -23.3, -21.5], "PW6B95-D3(BJ)": [-31.3, -27.0, -24.3, -22.3], "PBE0-D3(BJ)": [-30.3, -26.3, -23.6, -21.8], "r²SCAN-D4": [-31.9, -27.5, -24.7, -22.6], "CCSD(T)": [-30.2, -26.2, -23.5, -21.7], "range": [2.0, 1.6, 1.4, 1.1]}, "ωB97M-V_log10_chance_per_collision": [-21.1, -17.2, -14.6, -12.8], "ωB97M-V_limited_at_300_°C_by": "a saddle", "ωB97M-V_tunnelling_factor_at_the_highest_saddle": [1.0, 1.0, 1.0, 1.0]}, "run_times": ["search over shapes, conformers and spins, with the learned potential OrbMol-v2, 4 runs (2 to 6 atoms): 12 to 24 s each on 4 vCPUs (AMD EPYC, Intel Xeon).", "ωB97X-D3(BJ) relaxations and vibrations, and single points in four functionals, in PySCF, 4 runs (6 atoms): 162 to 415 s each on 8 vCPUs (AMD EPYC, Intel Xeon).", "search for forms with the ligands in other places, with the learned potential OrbMol-v2, 2 runs (6 atoms): 25 to 31 s each on 4 vCPUs (AMD EPYC).", "ωB97X-D3(BJ) relaxations and vibrations, and single points in four functionals, in PySCF, 2 runs (2 atoms): 8 to 10 s each on 4 vCPUs (AMD EPYC).", "search for a reaction's path, with the learned potential OrbMol-v2, 2 runs (8 atoms): 218 to 223 s each on 16 vCPUs (AMD EPYC, Intel Xeon).", "ωB97X-D3(BJ) saddle search and vibrations, and single points in four functionals, in PySCF (8 atoms): 1,352 s on 8 vCPUs (AMD EPYC).", "CCSD(T) in a triple-zeta basis, and MP2 in that and a quadruple-zeta one, in PySCF, 2 runs (6 to 8 atoms): 317 to 886 s each on 16 vCPUs (AMD EPYC).", "CCSD(T) in a triple-zeta basis, and MP2 in that and a quadruple-zeta one, in PySCF, 2 runs (2 atoms): 4 to 6 s each on 4 vCPUs (AMD EPYC).", "CCSD(T) in a triple-zeta basis, and MP2 in that and a quadruple-zeta one, in PySCF (6 atoms): 277 s on 8 vCPUs (AMD EPYC)."]}